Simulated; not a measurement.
{"material": "Pm-3m RuAl(110) on Pmn2₁ Cu₃PSe₄(010)", "family": "metals on semiconductors and insulators", "design": {"substrate": "Cu3PSe4", "film": "RuAl", "fit": 1}, "method": "One abrupt interface between two stoichiometric slabs in vacuum, at 0 K, with the film strained to the substrate. Indices are on the axes of each space group's standard setting. Each crystal was relaxed beforehand in r²SCAN+rVV10 in VASP. The learned potential PET-MAD ranked its faces and endings, and with D3 chose the arrangement, and but for magnetic metals and some other magnets set the film's thinning and inner displacements and each slab's far face, which DFT holds as they are. r²SCAN+rVV10 in our DFT code (PAW, 480 eV, dipole correction) relaxed up to 6 Å on each side of the interface, and the same atoms of each slab alone, for up to three pairs of endings. The values are those of the pair with the highest work of separation less the cost of its two cuts, which is the potential's less what the bare slabs gain in DFT. Band edges are those of the unstrained bulk crystals in HSE06, plus any spin–orbit shift from r²SCAN in VASP, lined up by the atoms' potentials in each slab's middle, and followed to the interface along any field there.", "check_against_measurements": {"summary": "The barriers were compared with published measurements on 249 pairs, whatever face was measured and with a pair's two barriers related by its measured gap, and were 0.45 eV off for electrons and 0.53 for holes (root mean square), with the largest misses on wide gaps. Their differences between two substrates under one metal beat predicting none, though for electrons only narrowly without the gaps of over 5 eV, but those between two metals on one substrate didn't: they were 0.44 eV off against 0.38, though 70% of those measured at 0.2 eV or more had the right sign. The works were compared with those of 62 pairs, mostly from liquid drops on ceramics or glass and then raised by 28% (the median by which the solid metals' calculated surface energies exceed their liquids' measured surface tensions), and were 0.76 J/m² too high on average, most of all on nitrides, SiC and diamond, and their differences were worse than predicting none (1.04 against 0.54 J/m²). The dipole is unchecked. Where two metals' barriers were calculated to differ by 0.65 eV or more, the measured difference was typically a third of that, so a ranking of metals is the calculation's, and may not hold in real contacts. The 25 electron barriers that were calculated at 0.6 eV or less, with 1.5 eV or more for holes, were 0.5 eV too low on average. About a fifth of the library was added after this comparison: most of its magnets, ordered alloys and semimetals, every crystal of over 24 atoms, and those with Pr, Nd or a noble gas. Eleven electron barriers with those metals, seven of them Cr's, were then 0.77 eV off, or 0.43 without Cr on BN, which was 2.2 eV too low. Three more were stopped unfinished.", "properties": {"electron barrier": {"bar": "missed, with an error in a change of substrate of 0.63 eV, against a bar of 0.40 and 1.31 for predicting no change", "least_change_taken_as_resolved": "0.65 eV"}, "hole barrier": {"bar": "missed, with an error in a change of substrate of 0.80 eV, against a bar of 0.40 and 1.71 for predicting no change", "least_change_taken_as_resolved": "0.8 eV"}}, "failed": {"a barrier's change between two metals on one substrate": "an error of 0.44 eV, against a bar of 0.40 and 0.38 for predicting no change", "work of separation": "an error in a change of 1.04 J/m², against a bar of 0.45 and 0.54 for predicting no change"}}, "known_limit": "Against measurements of liquid metals on crystals with a gap, this method's works of separation did worse than predicting no change. They are those of ideal, clean faces, and can be many times the measured ones, above all on diamond, SiC and nitrides.", "warnings": ["Nothing tests how far the two crystals would react in time, or whether this interface could be grown. Other faces, endings or oxygen contents can give very different values."], "caution": "Some of these results are doubtful; see the notes after them.", "substrate": {"formula": "Cu3PSe4", "space_group": "Pmn2_1", "lattice_lengths_A": [7.638, 6.639, 6.357], "face": "(010)", "cells_in_the_ending": 1, "outer_planes_before_relaxing": "Cu₂Se₂, CuPSe₂ at 1.2 Å", "on_the_relaxed_bare_face": "each element's outermost atom lies at a depth of 0.0 Å for Se, 0.9 Å for Cu and 1.1 Å for P", "hse06_gap_eV": 1.07, "r2scan_rvv10_gap_without_spin_orbit_coupling_eV": 0.37, "spin_orbit_coupling_included": true, "bare_ionisation_energy_eV": 5.28, "bare_electron_affinity_eV": 4.2}, "film": {"formula": "RuAl", "space_group": "Pm-3m", "lattice_lengths_A": [2.979, 2.979, 2.979], "face": "(110)", "cells_in_the_ending": 1, "outer_planes_before_relaxing": "RuAl, RuAl at 2.1 Å", "on_the_relaxed_bare_face": "each element's outermost atom lies at a depth of 0.0 Å for Ru and 0.0 Å for Al", "note": "The lattice lengths are the unstrained crystal's, and the bare levels the strained film's.", "bare_work_function_eV": 4.86}, "fit": "8 cells of RuAl(110) on 2 of Cu₃PSe₄(010), with [1-1-1] along [101], in 97.1 Å² and 224 atoms; the film is strained by +0.6% and −3.8% in the plane and +1.2% along its normal", "values": {"electron_barrier_eV": 0.58, "hole_barrier_eV": 0.49, "work_of_separation_J_per_m2": 1.94, "shortest_distance_across_A": 2.27, "interface_dipole_eV": 0.07}, "standard_errors": {"electron_barrier_eV": 0.2, "hole_barrier_eV": 0.2, "interface_dipole_eV": 0.2}, "definitions": {"electron_barrier_eV": "The substrate's conduction edge less the Fermi level.", "hole_barrier_eV": "The Fermi level less the substrate's valence edge.", "work_of_separation_J_per_m2": "The energy to part the interface into two relaxed slabs, with the film still strained.", "shortest_distance_across_A": "The shortest distance between an atom of the substrate and one of the film.", "interface_dipole_eV": "How far joining raises the film's levels against the substrate's, from where a common vacuum level puts them.", "standard_errors": "Rough allowances for tied endings, a field in a slab, charge in r²SCAN's bands or a semimetal's gap on the k-mesh. They aren't statistical, and leave out the method's own error."}, "search": ["the learned potential PET-MAD, with D3's dispersion, relaxed 32 placings, and has a work of separation of 2.02 J/m² for this one", "Cu₃PSe₄ ends, before relaxing and in one cell of its face, in Cu₂Se₂, CuPSe₂ at 1.2 Å", "RuAl ends, before relaxing and in one cell of its face, in RuAl, RuAl at 2.1 Å"], "other_endings": [], "bonding": "shortest distance across 2.27 Å (Ru–P, the film's atom first); contacts within 1.17 times their covalent radii and 0.7 Å of both atoms' shortest: Ru–P 1.0 per nm² at 2.27 Å, Ru–Se 7.2 per nm² at 2.38–2.67 Å, Al–Cu 7.2 per nm² at 2.41–2.85 Å, Al–Se 3.1 per nm² at 2.52–2.80 Å, Ru–Cu 10.3 per nm² at 2.58–2.94 Å", "structure": {"cell_A": [[6.357, 7.638, 0.0], [-6.357, 7.638, 0.0], [0.0, 0.0, 50.4]], "symbols": "Se Se Cu Cu Se P Cu Se Se Cu P Se Cu Cu Se Se Se Se Cu Cu Se P Cu Se Se Cu P Se Cu Cu Se Se Se Se Cu Cu Se P Cu Se Se Cu P Se Cu Cu Se Se Se Se Cu Cu Se P Cu Se Se Cu P Se Cu Cu Se Se Se Se Cu Cu Se P Cu Se Se Cu P Se Cu Cu Se Se Se Se Cu Cu Se P Cu Se Se Cu P Se Cu Cu Se Se Se Se Cu Cu Se P Cu Se Se Cu P Se Cu Cu Se Se Se Se Cu Cu Se P Cu Se Se Cu P Se Cu Cu Se Se Ru Al Ru Al Ru Al Ru Al Ru Al Ru Al Ru Al Ru Al Ru Al Ru Al Ru Al Ru Al Ru Al Ru Al Ru Al Ru Al Ru Al Ru Al Ru Al Ru Al Ru Al Ru Al Ru Al Ru Al Ru Al Ru Al Ru Al Ru Al Ru Al Ru Al Ru Al Ru Al Ru Al Ru Al Ru Al Ru Al Ru Al Ru Al Ru Al Ru Al Ru Al Ru Al Ru Al Ru Al Ru Al Ru Al Ru Al Ru Al", "substrate_atoms": 128, "positions_from_the_learned_potential_A": [[-0.66, 9.65, 6.6], [-0.67, 13.28, 6.61], [-2.76, 9.48, 7.53], [3.58, 5.79, 7.53], [2.31, 3.82, 7.5], [0.05, 3.83, 7.74], [6.12, 7.65, 7.89], [-4.06, 7.64, 8.09], [-0.75, 11.46, 9.87], [-3.15, 11.46, 9.75], [-3.16, 7.64, 10.15], [-0.9, 7.64, 10.19], [0.09, 1.96, 11.08], [0.09, 5.67, 11.09], [-3.9, 9.49, 11.17], [2.46, 5.78, 11.17], [-0.72, 9.6, 13.33], [-0.72, 13.31, 13.33], [-3.09, 9.51, 13.43], [3.27, 5.76, 13.43], [2.29, 3.82, 14.38], [0.02, 3.82, 14.42], [-6.36, 7.64, 14.56], [-3.96, 7.64, 14.62], [-0.78, 11.46, 16.53], [-3.18, 11.46, 16.59], [-3.16, 7.64, 16.72], [-0.89, 7.64, 16.77], [0.09, 1.94, 17.71], [0.09, 5.69, 17.71], [-3.9, 9.49, 17.81], [2.46, 5.78, 17.81], [-0.72, 9.6, 19.97], [-0.72, 13.31, 19.97], [-3.09, 9.51, 20.07], [3.27, 5.76, 20.07], [2.29, 3.82, 21.02], [0.02, 3.82, 21.06], [-6.36, 7.64, 21.2], [-3.96, 7.64, 21.25], [-0.78, 11.46, 23.17], [-3.18, 11.46, 23.23], [-3.16, 7.64, 23.36], [-0.89, 7.64, 23.41], [0.09, 1.94, 24.35], [0.09, 5.69, 24.35], [-3.9, 9.49, 24.45], [2.46, 5.78, 24.45], [-0.8, 9.61, 26.6], [-0.81, 13.33, 26.56], [-3.17, 9.58, 26.72], [3.15, 5.92, 26.79], [2.32, 3.87, 27.77], [0.13, 3.89, 27.61], [6.15, 7.74, 27.67], [-4.15, 7.66, 27.68], [-0.7, 11.42, 29.72], [-2.49, 10.78, 31.13], [-3.14, 7.55, 29.69], [-0.62, 7.86, 31.19], [-0.22, 2.17, 31.06], [0.43, 5.47, 31.2], [-4.22, 9.25, 30.93], [2.87, 5.48, 31.2], [-0.66, 2.01, 6.6], [-0.67, 5.64, 6.61], [3.59, 9.48, 7.53], [-2.77, 5.79, 7.53], [2.31, 11.45, 7.5], [0.05, 11.46, 7.74], [-0.24, 7.65, 7.89], [2.3, 7.64, 8.09], [-0.75, 3.82, 9.87], [-3.15, 3.82, 9.75], [3.19, 7.64, 10.15], [5.46, 7.64, 10.19], [0.09, 9.6, 11.08], [0.09, 13.31, 11.09], [2.46, 9.49, 11.17], [-3.9, 5.78, 11.17], [-0.72, 1.96, 13.33], [-0.72, 5.68, 13.33], [3.27, 9.51, 13.43], [-3.09, 5.76, 13.43], [2.29, 11.46, 14.38], [0.02, 11.46, 14.42], [0.0, 7.64, 14.56], [2.4, 7.64, 14.62], [-0.78, 3.82, 16.53], [-3.18, 3.82, 16.59], [3.2, 7.64, 16.72], [5.47, 7.64, 16.77], [0.09, 9.58, 17.71], [0.09, 13.33, 17.71], [2.46, 9.49, 17.81], [-3.9, 5.78, 17.81], [-0.72, 1.96, 19.97], [-0.72, 5.68, 19.97], [3.27, 9.51, 20.07], [-3.09, 5.76, 20.07], [2.29, 11.46, 21.02], [0.02, 11.46, 21.06], [0.0, 7.64, 21.2], [2.4, 7.64, 21.25], [-0.78, 3.82, 23.17], [-3.18, 3.82, 23.23], [3.2, 7.64, 23.36], [5.47, 7.64, 23.41], [0.09, 9.58, 24.35], [0.09, 13.33, 24.35], [2.46, 9.49, 24.45], [-3.9, 5.78, 24.45], [-0.86, 2.12, 26.56], [-0.68, 5.8, 26.62], [3.07, 9.05, 26.79], [-3.05, 5.77, 26.76], [2.24, 11.33, 27.23], [0.01, 11.49, 27.58], [0.24, 7.76, 27.61], [2.38, 7.51, 28.44], [-0.71, 4.09, 29.72], [-2.99, 4.38, 29.17], [3.43, 8.06, 30.69], [5.55, 7.75, 29.96], [0.52, 9.98, 31.23], [-0.19, 13.28, 31.16], [2.77, 10.24, 30.7], [-4.19, 5.76, 30.67], [1.33, 7.06, 43.8], [2.92, 8.97, 43.75], [3.32, 7.54, 41.66], [0.94, 8.49, 41.69], [1.34, 7.06, 39.57], [2.92, 8.97, 39.55], [3.32, 7.54, 37.43], [0.94, 8.5, 37.45], [1.34, 7.05, 35.35], [2.92, 8.96, 35.28], [3.3, 7.47, 32.89], [1.0, 8.46, 33.3], [-1.84, 3.24, 43.8], [-0.25, 5.15, 43.75], [0.14, 3.72, 41.66], [-2.24, 4.68, 41.69], [-1.84, 3.24, 39.57], [-0.25, 5.15, 39.55], [0.15, 3.71, 37.44], [-2.24, 4.67, 37.45], [-1.86, 3.23, 35.33], [-0.27, 5.13, 35.37], [0.09, 3.72, 33.18], [-2.26, 4.67, 33.28], [0.54, 9.93, 43.8], [2.13, 11.84, 43.75], [2.53, 10.4, 41.66], [0.14, 11.36, 41.69], [0.54, 9.93, 39.57], [2.13, 11.84, 39.55], [2.53, 10.41, 37.43], [0.15, 11.36, 37.44], [0.55, 9.93, 35.31], [2.13, 11.84, 35.28], [2.53, 10.38, 33.09], [0.17, 11.41, 33.27], [-2.64, 6.11, 43.8], [-1.05, 8.02, 43.75], [-0.65, 6.58, 41.66], [-3.03, 7.54, 41.69], [-2.64, 6.11, 39.57], [-1.05, 8.02, 39.55], [-0.65, 6.59, 37.45], [-3.04, 7.54, 37.45], [-2.64, 6.11, 35.35], [-1.05, 8.03, 35.32], [-0.69, 6.59, 33.21], [-3.05, 7.55, 33.34], [-0.25, 12.79, 43.8], [-5.02, 7.06, 43.75], [-4.62, 5.63, 41.66], [-0.65, 14.22, 41.69], [-0.25, 12.79, 39.57], [-5.02, 7.06, 39.55], [-4.62, 5.63, 37.44], [-0.65, 14.23, 37.44], [-0.23, 12.8, 35.33], [-5.02, 7.08, 35.29], [-4.58, 5.67, 33.05], [-0.61, 14.27, 33.32], [-3.43, 8.97, 43.8], [-1.84, 10.88, 43.75], [-1.45, 9.45, 41.66], [-3.83, 10.4, 41.69], [-3.43, 8.97, 39.57], [-1.84, 10.88, 39.55], [-1.44, 9.45, 37.44], [-3.83, 10.4, 37.46], [-3.42, 8.99, 35.33], [-1.82, 10.89, 35.32], [-1.38, 9.41, 33.05], [-3.79, 10.45, 33.34], [5.31, 8.02, 43.8], [0.54, 2.29, 43.75], [-5.42, 8.49, 41.66], [-1.44, 1.81, 41.69], [5.31, 8.02, 39.57], [0.54, 2.29, 39.55], [-5.42, 8.49, 37.42], [-1.45, 1.81, 37.45], [5.29, 8.02, 35.3], [0.54, 2.28, 35.29], [-5.38, 8.57, 33.06], [-1.48, 1.79, 33.26], [2.13, 4.2, 43.8], [3.72, 6.11, 43.75], [-2.24, 12.31, 41.66], [1.73, 5.63, 41.69], [2.13, 4.2, 39.57], [3.72, 6.11, 39.55], [-2.23, 12.32, 37.44], [1.74, 5.63, 37.46], [2.14, 4.2, 35.36], [3.73, 6.1, 35.31], [-2.17, 12.34, 33.13], [1.66, 5.61, 33.39]], "relaxed_positions_A": [[-0.66, 9.65, 6.6], [-0.67, 13.28, 6.61], [-2.76, 9.48, 7.53], [3.58, 5.79, 7.53], [2.31, 3.82, 7.5], [0.05, 3.83, 7.74], [6.12, 7.65, 7.89], [-4.06, 7.64, 8.09], [-0.75, 11.46, 9.87], [-3.15, 11.46, 9.75], [-3.16, 7.64, 10.15], [-0.9, 7.64, 10.19], [0.09, 1.96, 11.08], [0.09, 5.67, 11.09], [-3.9, 9.49, 11.17], [2.46, 5.78, 11.17], [-0.72, 9.6, 13.33], [-0.72, 13.31, 13.33], [-3.09, 9.51, 13.43], [3.27, 5.76, 13.43], [2.29, 3.82, 14.38], [0.02, 3.82, 14.42], [-6.36, 7.64, 14.56], [-3.96, 7.64, 14.62], [-0.78, 11.46, 16.53], [-3.18, 11.46, 16.59], [-3.16, 7.64, 16.72], [-0.89, 7.64, 16.77], [0.09, 1.94, 17.71], [0.09, 5.69, 17.71], [-3.9, 9.49, 17.81], [2.46, 5.78, 17.81], [-0.72, 9.6, 19.97], [-0.72, 13.31, 19.97], [-3.09, 9.51, 20.07], [3.27, 5.76, 20.07], [2.29, 3.82, 21.02], [0.02, 3.82, 21.06], [-6.36, 7.64, 21.2], [-3.96, 7.64, 21.25], [-0.78, 11.46, 23.17], [-3.18, 11.46, 23.23], [-3.16, 7.64, 23.36], [-0.89, 7.64, 23.41], [0.09, 1.94, 24.35], [0.09, 5.69, 24.35], [-3.9, 9.49, 24.45], [2.46, 5.78, 24.45], [-0.79, 9.59, 26.6], [-0.83, 13.33, 26.55], [-3.15, 9.56, 26.71], [3.15, 5.9, 26.78], [2.33, 3.85, 27.74], [0.12, 3.86, 27.6], [6.16, 7.74, 27.69], [-4.16, 7.64, 27.66], [-0.67, 11.46, 29.77], [-2.47, 10.75, 31.15], [-3.14, 7.58, 29.67], [-0.68, 7.86, 31.23], [-0.21, 2.23, 31.09], [0.47, 5.46, 31.2], [-4.23, 9.27, 30.88], [2.91, 5.47, 31.22], [-0.66, 2.01, 6.6], [-0.67, 5.64, 6.61], [3.59, 9.48, 7.53], [-2.77, 5.79, 7.53], [2.31, 11.45, 7.5], [0.05, 11.46, 7.74], [-0.24, 7.65, 7.89], [2.3, 7.64, 8.09], [-0.75, 3.82, 9.87], [-3.15, 3.82, 9.75], [3.19, 7.64, 10.15], [5.46, 7.64, 10.19], [0.09, 9.6, 11.08], [0.09, 13.31, 11.09], [2.46, 9.49, 11.17], [-3.9, 5.78, 11.17], [-0.72, 1.96, 13.33], [-0.72, 5.68, 13.33], [3.27, 9.51, 13.43], [-3.09, 5.76, 13.43], [2.29, 11.46, 14.38], [0.02, 11.46, 14.42], [0.0, 7.64, 14.56], [2.4, 7.64, 14.62], [-0.78, 3.82, 16.53], [-3.18, 3.82, 16.59], [3.2, 7.64, 16.72], [5.47, 7.64, 16.77], [0.09, 9.58, 17.71], [0.09, 13.33, 17.71], [2.46, 9.49, 17.81], [-3.9, 5.78, 17.81], [-0.72, 1.96, 19.97], [-0.72, 5.68, 19.97], [3.27, 9.51, 20.07], [-3.09, 5.76, 20.07], [2.29, 11.46, 21.02], [0.02, 11.46, 21.06], [0.0, 7.64, 21.2], [2.4, 7.64, 21.25], [-0.78, 3.82, 23.17], [-3.18, 3.82, 23.23], [3.2, 7.64, 23.36], [5.47, 7.64, 23.41], [0.09, 9.58, 24.35], [0.09, 13.33, 24.35], [2.46, 9.49, 24.45], [-3.9, 5.78, 24.45], [-0.88, 2.09, 26.54], [-0.7, 5.77, 26.6], [3.07, 9.03, 26.78], [-3.06, 5.74, 26.75], [2.24, 11.32, 27.24], [0.01, 11.49, 27.59], [0.24, 7.72, 27.55], [2.38, 7.49, 28.4], [-0.7, 4.12, 29.71], [-3.0, 4.37, 29.19], [3.42, 8.07, 30.75], [5.54, 7.78, 29.97], [0.52, 9.99, 31.26], [-0.14, 13.32, 31.21], [2.76, 10.23, 30.7], [-4.11, 5.8, 30.72], [1.35, 7.07, 43.85], [2.94, 8.98, 43.8], [3.33, 7.55, 41.71], [0.95, 8.5, 41.74], [1.35, 7.07, 39.62], [2.94, 8.98, 39.6], [3.33, 7.55, 37.46], [0.95, 8.51, 37.49], [1.34, 7.06, 35.39], [2.93, 8.96, 35.31], [3.31, 7.47, 32.93], [1.01, 8.44, 33.35], [-1.83, 3.25, 43.85], [-0.24, 5.16, 43.8], [0.16, 3.73, 41.71], [-2.23, 4.68, 41.74], [-1.83, 3.25, 39.62], [-0.24, 5.16, 39.6], [0.16, 3.71, 37.48], [-2.22, 4.68, 37.48], [-1.85, 3.24, 35.35], [-0.26, 5.13, 35.41], [0.07, 3.74, 33.2], [-2.28, 4.67, 33.3], [0.55, 9.94, 43.85], [2.14, 11.85, 43.8], [2.54, 10.41, 41.71], [0.16, 11.37, 41.74], [0.55, 9.94, 39.62], [2.14, 11.85, 39.6], [2.54, 10.42, 37.46], [0.16, 11.36, 37.48], [0.57, 9.93, 35.35], [2.14, 11.85, 35.3], [2.53, 10.36, 33.11], [0.2, 11.42, 33.31], [-2.63, 6.12, 43.85], [-1.04, 8.03, 43.8], [-0.64, 6.59, 41.71], [-3.02, 7.55, 41.74], [-2.62, 6.12, 39.62], [-1.04, 8.03, 39.6], [-0.65, 6.6, 37.49], [-3.03, 7.56, 37.48], [-2.63, 6.12, 35.38], [-1.04, 8.04, 35.35], [-0.67, 6.56, 33.23], [-3.03, 7.58, 33.36], [-0.24, 12.8, 43.85], [-5.01, 7.07, 43.8], [-4.61, 5.64, 41.71], [-0.64, 14.23, 41.74], [-0.24, 12.8, 39.62], [-5.01, 7.07, 39.6], [-4.6, 5.64, 37.47], [-0.64, 14.24, 37.48], [-0.22, 12.82, 35.37], [-5.01, 7.1, 35.32], [-4.58, 5.71, 33.13], [-0.59, 14.3, 33.37], [-3.42, 8.98, 43.85], [-1.83, 10.89, 43.8], [-1.43, 9.46, 41.71], [-3.82, 10.41, 41.74], [-3.42, 8.98, 39.62], [-1.83, 10.89, 39.6], [-1.43, 9.46, 37.47], [-3.81, 10.41, 37.49], [-3.41, 9.0, 35.35], [-1.8, 10.9, 35.35], [-1.34, 9.44, 33.09], [-3.77, 10.47, 33.37], [5.32, 8.03, 43.85], [0.55, 2.3, 43.8], [-5.41, 8.5, 41.71], [-1.43, 1.82, 41.74], [5.32, 8.03, 39.62], [0.55, 2.3, 39.6], [-5.41, 8.51, 37.46], [-1.44, 1.82, 37.48], [5.31, 8.04, 35.34], [0.55, 2.3, 35.31], [-5.37, 8.6, 33.06], [-1.47, 1.78, 33.28], [2.14, 4.21, 43.85], [3.73, 6.12, 43.8], [-2.23, 12.32, 41.71], [1.75, 5.64, 41.74], [2.14, 4.21, 39.62], [3.73, 6.12, 39.6], [-2.23, 12.32, 37.48], [1.74, 5.64, 37.5], [2.15, 4.2, 35.38], [3.75, 6.11, 35.34], [-2.13, 12.35, 33.15], [1.68, 5.6, 33.42]], "largest_force_eV_per_A": 0.028}, "notes_on_the_results": {"warnings": ["The Fermi level has reached r²SCAN's own valence band, whose carriers hold it back, so the barriers are less sure. The edges are read just behind the relaxed atoms.", "The joined cell has rearranged, moving an atom of Cu in Cu₃PSe₄ by 1.6 Å, and another search could end elsewhere."]}, "run_times": ["structure search with the learned potential PET-MAD and D3 (224 atoms): 385 s on 16 vCPUs (AMD EPYC).", "r²SCAN+rVV10 potentials and edges of a bulk crystal in our DFT code (16 atoms): 9 s on 16 vCPUs (AMD EPYC).", "HSE06 band edges of a bulk crystal in our DFT code (16 atoms): 11 s on 16 vCPUs (AMD EPYC).", "r²SCAN+rVV10 relaxation of a slab in our DFT code, 3 runs (96 to 224 atoms): 192 to 1,200 s each on 16 vCPUs (Intel Xeon).", "r²SCAN+rVV10 single point of a slab in our DFT code (224 atoms): 1,054 s on 60 vCPUs (Intel Xeon).", "r²SCAN+rVV10 single point of a slab in our DFT code, 2 runs (96 to 128 atoms): 109 to 366 s each on 16 vCPUs (Intel Xeon)."]}